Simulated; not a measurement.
{"formula": "Ra4Hf3S10", "space_group": "I4/mmm", "property": "orbital make-up of the electronic states", "method": {"name": "r²SCAN+rVV10, with Löwdin's projections of the states", "program": "our DFT code", "known_error": "In our tests on 61 crystals, our DFT code and VASP agreed within 0.05 eV on a centre and 1 point on a share nine times in ten, but another choice of orbitals often changes a share by 10 to 60% of itself, and typically moves a centre by 0.1 eV, or by 0.3 for an early metal's d and 0.7 for a metal's p."}, "notes": ["Our DFT code projects the states on free atoms' orbitals, made orthogonal by Löwdin's method, and our own script averages over energy, so counts and shares are approximate.", "A shell's centre is the mean energy of the middle 80% of its filled states, over all its element's atoms, and its marks are the means around their 10% and 90% points. Its count includes its share of the bonds, so a formally empty shell has one too.", "Energies are from the valence-band top, and states are counted down to −17 eV. A shell may have gaps between its marks, so its centre is a mean and needn't be a level. Weight in a distant band can pull a mark far out, and the centre too.", "The shares of the highest filled and the lowest empty state are means over any states that are degenerate with them. Those within 0.3 eV can differ, since a flatter band nearby can outweigh that state.", "The rest of the states lies in shells that aren't named, such as most elements' outer s, or in no orbital, as between the atoms. Most metals' empty p shells aren't projected on, so their neighbours' counts and shares take in part of that weight.", "The empty d shell of Ra is projected on for the shares, and not for the counts.", "The d shell of Ra is wide enough to take in part of the neighbours' states, so its weight in the filled states can be too high.", "These states are calculated without spin–orbit coupling, which would split Hf 5d.", "The remaining notes are on the crystal's structure and ground state.", "Nearly all the compounds of Ra from which the hull is built are copies of like elements' compounds, so a missing competing phase is likelier than usual."], "caution": "The crystal's structure or ground state is in some doubt; see the notes after the results.", "structure": {"cell": {"a": 4.993, "c": 36.015}, "sites": [["Ra", "4e", 0, 0, 0.2996], ["Ra", "4e", 0, 0, 0.4322], ["Hf", "2a", 0, 0, 0], ["Hf", "4e", 0, 0, 0.1408], ["S", "4c", 0, 0.5, 0], ["S", "4e", 0, 0, 0.0696], ["S", "4e", 0, 0, 0.2104], ["S", "8g", 0, 0.5, 0.1379]], "relaxed_in": "r²SCAN+rVV10", "starting_structure": "a guess, made by putting other elements into another crystal's structure, with its cell estimated from like compounds, by learned potentials and a fit to DFT's volumes"}, "values": {"filled_shells": {"Hf 5d": {"electrons_per_atom": 2.7, "centre_eV": null, "lower_mark_eV": null, "upper_mark_eV": -1.8}, "S 3p": {"electrons_per_atom": 5.0, "centre_eV": -2.16, "lower_mark_eV": -4.0, "upper_mark_eV": -0.6}}, "shares_within_0.3_eV_of_the_valence_band_top_percent": {"S 3p": 95, "Ra 6d": 3, "the rest": 2}, "shares_within_0.3_eV_of_the_conduction_band_bottom_percent": {"Hf 5d": 84, "Ra 6d": 7, "S 3p": 5, "the rest": 5}, "shares_of_the_highest_filled_state_percent": {"S 3p": 97, "Ra 6d": 2, "the rest": 1}, "shares_of_the_lowest_empty_state_percent": {"Hf 5d": 88, "Ra 6d": 8, "the rest": 4}}, "ground_state": {"method": "r²SCAN+rVV10", "program": "our DFT code", "energy_above_hull_meV_per_atom": 0, "magnetic_order": "none"}, "notes_on_the_results": {"notes": ["Part of Hf 5d lies far down, among the s bands, which pull its lower mark down to −11.9 eV, and can pull its centre too, which comes out at −4.07 eV, so neither is given as a value.", "The remaining notes are on the crystal's structure and ground state.", "At its size, the gap in r²SCAN+rVV10 is typically 20 to 40% too narrow, by our tests, and can be under half the real one."]}, "run_times": {"this_property": ["Our DFT code, r²SCAN+rVV10 single point with density of states, 2 runs (17 atoms, 5×5×5 k-mesh, 11×11×11 k-mesh for the density of states): 1.7 to 2.1 min each on 16 vCPUs (Intel Xeon).", "Of these, the runs added for the analysis of the shells (methods run: r²SCAN+rVV10) used 27 vCPU-minutes.", "Of these, the runs added for the analysis of the band edges (methods run: r²SCAN+rVV10) used 34 vCPU-minutes.", "A calculation may also rest on runs that weren't added for it."]}}